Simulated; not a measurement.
{"formula": "Sr2ZnBi2", "space_group": "Ibam", "property": "Bader charges", "method": {"name": "r²SCAN+rVV10, with Bader's analysis of the density", "program": "our DFT code", "known_error": "In our tests on over 100 crystals, our DFT code's and VASP's mean charges of an element differed by 0.01 e in the median, and by about 0.3 e at most, in perchlorates, where our DFT code's match a calculation with all the electrons."}, "notes": ["A Bader charge is not an oxidation state: in a salt it's usually smaller, and in an alloy it also counts how the atoms share the space.", "Our own script averages the atoms' charges, and gives any maximum of the density on a bond between two like atoms of a non-metal or metalloid to those atoms.", "Electrons between the atoms, as in an electride, count as an atom's unless the density has a maximum there.", "The values leave out spin–orbit coupling."], "caution": "The crystal's structure or ground state is in some doubt; see the notes after the results.", "values": {"mean_charges_e": {"Sr": 1.4, "Zn": 0.06, "Bi": -1.43}, "mean_basin_volumes_Å3": {"Sr": 21.9, "Zn": 18.0, "Bi": 51.9}}, "structure": {"cell": {"a": 7, "b": 13.772, "c": 6.87}, "sites": [["Sr", "8j", 0.2066, 0.3654, 0], ["Zn", "4a", 0, 0, 0.25], ["Bi", "8j", 0.2179, 0.1184, 0]], "relaxed_in": "r²SCAN+rVV10", "starting_structure": "a guess, made by putting other elements into another crystal's structure, and relaxing or resizing it with learned potentials"}, "ground_state": {"method": "r²SCAN+rVV10", "program": "our DFT code", "energy_above_hull_meV_per_atom": 0, "magnetic_order": "none"}, "notes_on_the_results": {"notes": ["The remaining notes are on the crystal's structure and ground state.", "The ground state's bands, in r²SCAN+rVV10, touch or overlap only slightly, and that functional can close a real gap.", "Spin–orbit coupling takes the ground state's density of states at the Fermi level from 0.03 to 0.10 per eV per atom."]}, "run_times": {"this_property": ["Our DFT code, r²SCAN+rVV10 single point with Bader charges (10 atoms, 245 k-points): 15 s on 16 vCPUs (Intel Xeon)."]}}